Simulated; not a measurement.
{"reaction": "MoCl4 + SiHCl3 → Mo(SiCl3)Cl3 + HCl", "what": "Silylation in the gas: the SiCl3 of SiHCl3 takes the place of Cl on Mo, and that leaves with its H.", "about": "One reaction of two uncharged molecules in the gas. The first is a precursor for atomic layer or chemical vapour deposition, a fragment of one or the product of its earlier exchanges, and the other a co-reactant, etchant, by-product or radical that it may meet. Such reactions run where doses overlap, and are only analogues of those on a surface. The reaction was listed by rule, so the same pair may react faster in another way, and its molecules may never have been made. Each is taken as a monomer, though some, such as BH3 and many of Al's, dimerise. Formulas show which atoms are joined, and no multiple bonds.", "method": {"program": "PySCF 2.15.1, in Gaussian basis sets with density fitting. Elements beyond Kr have scalar-relativistic core potentials, and lighter ones no relativity.", "search": "The learned potential OrbMol-v2 searched each molecule's shapes, conformers and spins. It sought the path from random guesses with the bonds half made, and by drawing the free molecules together, and followed each saddle down on both sides. Isomers of one complex are taken to interconvert freely.", "structures": "The lowest few forms of each molecule and the lowest path's saddles were relaxed in ωB97X-D3(BJ), in def2-TZVP with def2-SVP on C and H. So were that path's intermediates, and the reactants' complex and the deepest one where the potential binds them by over 34 kJ/mol, in one whole spin. That functional also gave the harmonic vibrations (by finite differences), the dipoles, the Mayer bond orders and the Hirshfeld charges, whose free atoms are spherical, spin-restricted Hartree–Fock ones. A structure that is marked as repeated is ωB97X-V's instead, as are its vibrations.", "energies": "Single points on those structures in def2-TZVPD, with no counterpoise correction. ωB97M-V is the main method, and each molecule has the spin that is lowest in it. Open shells are unrestricted, and so is a singlet saddle, pair's complex or molecule with a partly filled d shell, where ωB97X-D3(BJ) finds that lower. Those states were tested for stability only in that functional, from which the others start. The d⁰ molecules of Cr, Ru and Os were tested too, unless a doubt says otherwise, but are taken as open shells only where all four functionals prefer that by 8 kJ/mol or more, since exact exchange favours it. Other singlet molecules are restricted and untested. r²SCAN has no exact exchange, and usually puts barriers too low. Spin–orbit coupling is left out, but for the levels of free O, OH and halogen atoms, which are from separate first-order PBE0 runs in our DFT code.", "CCSD(T)": "On restricted Hartree–Fock orbitals with a frozen core, in def2-TZVPP, plus MP2's change on going to def2-QZVPP. It isn't extrapolated to a complete basis. Transition metals' outer s and p shells, and the d shells of Ga to Br and In to I, are correlated in these valence bases with no counterpoise correction, which overbinds their saddles and complexes (by up to 26 kJ/mol, or 39%, in a few tests in MP2).", "thermal_terms": "Ideal gases at 1 bar, of rigid rotors with unscaled harmonic vibrations, each in one conformer. The entropy of modes under about 100 cm⁻¹ is damped by Grimme's formula. All the methods share these terms.", "rates": "Transition-state theory from the free reactants over each saddle, with Eckart's tunnelling. That is in series with their meeting, as hard spheres 5 Å across, and with the products' parting, by detailed balance with such a meeting (or for a single product, with its falling apart at kT/h). They're forward rates, in the limit of high pressure, with any complex in a steady state. An error of 10 kJ/mol changes one eightfold at 300 °C. The shared entropies' error can be tenfold too, and isn't in the spread."}, "known_errors": ["Against measurements on small molecules, ωB97M-V missed three of our five marks. Its reaction enthalpies are off by 7 kJ/mol on average (8%) in 27 cases with no transition metal, which passed, and by 20 (24%) in 14 with one, which missed. Its 16 rates of abstraction are off threefold on average, which passed. Its 12 other rates are off twentyfold, and their changes between like cases by 106%, which missed. The worst are its only two of transition metals: Ti(NMe2)4 with NH3 is ten million times too slow, for no known reason, and Fe(CO)4 with H2, which changes spin, 20,000 times too fast. Its 20 activation energies are off by 7 kJ/mol (42%), which missed. In that order CCSD(T), which lacks that Ti case, is off by 6%, 16%, elevenfold, eightfold and 21%. Four more cases have no calculated rate. Nearly all the rates are of silanes and germanes, and none is of Mo, W, Ru, Rh or Ir, nor of an exchange between centres, a silylation, an addition to an oxo or a transfer of O.", "In 47 random cases with a rate, most of them small, a separate search from other random starts gave one over ten times higher in 1 (2%), by 300,000 times, and over ten times lower in 2.", "DFT refines only the potential's lowest saddle for a stage, unless that fails. "], "molecules": {"MoCl4": {"spin": "triplet", "other_spins_over_it_kJ_mol": {"singlet, as one determinant that mixes spins (⟨S²⟩ is 1.00 in ωB97M-V), so the pure spin's gap can be twice this": {"ωB97M-V": 33.9, "PW6B95-D3(BJ)": 32.3, "PBE0-D3(BJ)": 35.2, "r²SCAN-D4": 42.2}}, "reacting_bonds": ["Mo–Cl 2.22 Å, order 1.12"], "charges_e": ["Mo +0.61"], "dipole_D": 0.01, "symmetry_number": 12}, "SiHCl3": {"spin": "singlet", "reacting_bonds": ["H–Si 1.47 Å, order 0.94"], "dipole_D": 0.83, "symmetry_number": 3}, "Mo(SiCl3)Cl3": {"spin": "triplet", "other_spins_over_it_kJ_mol": {"singlet, as one determinant that mixes spins (⟨S²⟩ is 1.00 in ωB97M-V), so the pure spin's gap can be twice this": {"ωB97M-V": 37.6, "PW6B95-D3(BJ)": 32.5, "PBE0-D3(BJ)": 34.7, "r²SCAN-D4": 36.9}}, "reacting_bonds": ["Mo–Si 2.43 Å, order 1.02"], "charges_e": ["Mo +0.49"], "dipole_D": 1.88, "symmetry_number": 3}, "HCl": {"spin": "singlet", "reacting_bonds": ["H–Cl 1.28 Å, order 0.99"], "dipole_D": 1.26, "symmetry_number": 1}}, "reaction_enthalpy_at_298_K_kJ_mol": {"ωB97M-V": 67.1, "PW6B95-D3(BJ)": 70.2, "PBE0-D3(BJ)": 63.9, "r²SCAN-D4": 77.7, "CCSD(T)": 66.2, "range": "13.8 kJ/mol, 20% of their mean size", "signs": "agree"}, "of_which_zero_point_kJ_mol": -5.9, "reaction_entropy_at_298_K_J_mol_K": -17.0, "ωB97M-V_reaction_free_energy_at_1_bar_kJ_mol": {"100 °C": 74.3, "200 °C": 77.2, "300 °C": 80.0, "400 °C": 83.0}, "paths": [{"whole_spin": "triplet", "tries": 192, "path": "The lowest found. A lower one may exist.", "stages": [{"repeated": "So it was repeated in ωB97X-V, which gave any structure and vibrations here. ", "saddle_between": "the reactants' complex and the products' complex, by descents in DFT", "imaginary_mode_cm-1": "841i", "enthalpy_over_the_free_reactants_at_298_K_kJ_mol": {"ωB97M-V": 159.0, "PW6B95-D3(BJ)": 145.2, "PBE0-D3(BJ)": 132.2, "r²SCAN-D4": 135.0, "range": "26.8 kJ/mol, 19% of their mean size", "signs": "agree"}, "of_which_zero_point_kJ_mol": -6.9, "entropy_at_298_K_J_mol_K": -158.3, "parting": ["Mo–Cl 2.51 Å, order 0.69", "H–Si 1.81 Å, order 0.27"], "forming": ["Mo–Si 2.73 Å, order 0.63", "H–Cl 1.65 Å, order 0.34"], "other_bonds_between_the_two": ["Mo–H 1.84 Å, order 0.30"], "charge_on_the_first_reactants_atoms_e": -0.1, "spin_on_them": 1.97, "structure_Å": "Mo 0.00 0.00 0.00; Cl 1.60 -1.45 0.71; Cl -1.78 -0.92 1.00; Cl 0.36 -0.13 -2.20; Cl -1.45 1.98 -0.48; Cl 0.99 3.83 1.51; Si 1.46 1.86 1.37; H -0.05 1.80 0.37; Cl 3.25 1.70 0.46; Cl 1.42 1.06 3.23"}], "lowest_complexes_found": [{"what": "the reactants' complex", "enthalpy_over_the_free_reactants_at_298_K_kJ_mol": {"ωB97M-V": -13.0, "PW6B95-D3(BJ)": -13.9, "PBE0-D3(BJ)": -12.2, "r²SCAN-D4": -7.2, "range": "6.7 kJ/mol, 58% of their mean size", "signs": "agree"}, "entropy_at_298_K_J_mol_K": -149.6, "parting": ["Mo–Cl 2.24 Å, order 1.08", "H–Si 1.46 Å, order 0.94"], "forming": ["Mo–Si 3.78 Å, order 0.00", "H–Cl 3.07 Å, order 0.00"], "other_bonds_between_the_two": ["Mo–Cl 2.74 Å, order 0.31"], "charge_on_the_first_reactants_atoms_e": -0.12, "spin_on_them": 1.98}]}], "rates": {"°C": [100, 200, 300, 400], "log10_rate_constant_cm3_per_molecule_and_s": {"ωB97M-V": [-36.8, -32.1, -29.0, -26.7], "PW6B95-D3(BJ)": [-34.9, -30.6, -27.7, -25.7], "PBE0-D3(BJ)": [-33.1, -29.2, -26.5, -24.7], "r²SCAN-D4": [-33.5, -29.5, -26.8, -24.9], "range": [3.7, 2.9, 2.5, 2.0]}, "ωB97M-V_log10_chance_per_collision": [-27.2, -22.5, -19.4, -17.3], "ωB97M-V_limited_at_300_°C_by": "a saddle", "ωB97M-V_tunnelling_factor_at_the_highest_saddle": [1.6, 1.3, 1.2, 1.2]}, "run_times": ["search over shapes, conformers and spins, with the learned potential OrbMol-v2, 4 runs (2 to 8 atoms): 10 to 24 s each on 4 vCPUs (AMD EPYC).", "ωB97X-D3(BJ) relaxations and vibrations, and single points in four functionals, in PySCF, 2 runs (5 to 8 atoms): 1,090 to 10,794 s each on 16 vCPUs (AMD EPYC).", "ωB97X-D3(BJ) relaxations and vibrations, and single points in four functionals, in PySCF (5 atoms): 83 s on 8 vCPUs (Intel Xeon).", "ωB97X-D3(BJ) relaxations and vibrations, and single points in four functionals, in PySCF (2 atoms): 8 s on 4 vCPUs (AMD EPYC).", "search for a reaction's path, with the learned potential OrbMol-v2, 2 runs (10 atoms): 269 to 463 s each on 16 vCPUs (AMD EPYC).", "ωB97X-D3(BJ) saddle search and vibrations, and single points in four functionals, in PySCF (10 atoms): 7,908 s on 16 vCPUs (AMD EPYC).", "ωB97X-V saddle search and vibrations, and single points in four functionals, in PySCF (10 atoms): 6,856 s on 32 vCPUs (AMD EPYC).", "ωB97X-D3(BJ) relaxation of a complex, its vibrations, and single points in four functionals, in PySCF (10 atoms): 3,400 s on 16 vCPUs (AMD EPYC).", "CCSD(T) in a triple-zeta basis, and MP2 in that and a quadruple-zeta one, in PySCF (5 atoms): 1,144 s on 16 vCPUs (Intel Xeon).", "CCSD(T) in a triple-zeta basis, and MP2 in that and a quadruple-zeta one, in PySCF, 2 runs (2 to 5 atoms): 4 to 143 s each on 4 vCPUs (AMD EPYC).", "CCSD(T) in a triple-zeta basis, and MP2 in that and a quadruple-zeta one, in PySCF (8 atoms): 8,242 s on 32 vCPUs (Intel Xeon)."]}